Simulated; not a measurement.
{"series": "The slip by [0 0 1] on (1 1 0) in B2 RuAl, by biaxial strain", "what_changes": "the biaxial strain", "about": "These values are gathered from the members' own records, and the series may have further members that aren't given here. A pair of members is compared in the methods that have both. The methods disagree on it if two put it in opposite orders, each by more than any stated margin, and it's otherwise too close to tell if one is within that margin. Signs are counted likewise. A percentage is null where the mean size is within the margin. Agreement between methods doesn't show that they're right.", "quantities": [{"quantity": "the highest energy on the straight path, in mJ/m²", "methods_and_checks": [{"for": ["−2% of biaxial strain", "+2% of biaxial strain"], "about": "r²SCAN relaxed a member in the DFT code, with plane waves and PAW, and any other functional is a single point on that structure, scaled to its own volume but for HSE06 and TASK. The strain lies in the fault's plane, and the crystal is free along the normal. The energy of slip hasn't been checked against measurements. The effect of strain or of carriers hasn't been checked against measurements."}, {"for": ["none"], "about": "r²SCAN relaxed a member in the DFT code, with plane waves and PAW, and any other functional is a single point on that structure, scaled to its own volume but for HSE06 and TASK. The energy of slip hasn't been checked against measurements."}], "members": [{"member": "−2% of biaxial strain", "note": "r²SCAN gave atoms moments of up to 0.39 μB, though the host isn't a magnet. It tends to overstate metals' magnetism.", "r2SCAN": 1024.0, "PBEsol": 1138.0, "RPBE": 974.0, "LDA": 1154.0}, {"member": "none", "note": "r²SCAN gave atoms moments of up to 0.39 μB, though the host isn't a magnet. It tends to overstate metals' magnetism. The free path has a cusp or a jump between two of its points, so its true top may lie between them.", "r2SCAN": 1130.0, "PBEsol": 1235.0, "RPBE": 1058.0, "LDA": 1255.0}, {"member": "+2% of biaxial strain", "note": "r²SCAN gave atoms moments of up to 0.37 μB, though the host isn't a magnet. It tends to overstate metals' magnetism.", "r2SCAN": 1192.0, "PBEsol": 1276.0, "RPBE": 1094.0, "LDA": 1298.0}], "agreement": {"margin": 5.0, "all methods": {"on_each_member's_sign": {"agree": 3, "disagree": 0}, "on_each_pair's_order": {"agree": 3, "disagree": 0}}, "PBEsol against r2SCAN": {"on_each_member's_sign": {"agree": 3, "disagree": 0}, "on_each_pair's_order": {"agree": 3, "disagree": 0}, "mean_difference": 101.0, "mean_absolute_difference_as_percent_of_the_mean_size": 9.1, "mean_absolute_difference_in_changes_between_members_as_percent_of_their_mean_size": 17.9}, "RPBE against r2SCAN": {"on_each_member's_sign": {"agree": 3, "disagree": 0}, "on_each_pair's_order": {"agree": 3, "disagree": 0}, "mean_difference": -73.3, "mean_absolute_difference_as_percent_of_the_mean_size": 6.6, "mean_absolute_difference_in_changes_between_members_as_percent_of_their_mean_size": 28.6}, "LDA against r2SCAN": {"on_each_member's_sign": {"agree": 3, "disagree": 0}, "on_each_pair's_order": {"agree": 3, "disagree": 0}, "mean_difference": 120.0, "mean_absolute_difference_as_percent_of_the_mean_size": 10.8, "mean_absolute_difference_in_changes_between_members_as_percent_of_their_mean_size": 14.3}}}]}